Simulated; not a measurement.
{"series": "Ge at the grain boundaries of Rh (fcc)", "what_changes": "the boundary", "about": "These values are gathered from the members' own records, and the series may have further members that aren't given here. A pair of members is compared in the methods that have both. The methods disagree on it if two put it in opposite orders, each by more than any stated margin, and it's otherwise too close to tell if one is within that margin. Signs are counted likewise. A percentage is null where the mean size is within the margin. Agreement between methods doesn't show that they're right.", "quantities": [{"quantity": "segregation energy, in eV: the guest's lowest form at the boundary less its lowest in the bulk, so negative where it's bound", "methods_and_checks": ["r²SCAN relaxations, from a learned potential's search, with the other methods as single points on those structures, scaled to their own lattices. They're at 0 K, with one guest in a small periodic cell. In our tests on 14 cases in metals, twice the area moved the lowest segregation energy by 0.04 eV on average (6% of the mean size, and at most 0.20 eV), and the change in the work of separation by 0.05 eV on average (5% of the mean size, and at most 0.39 eV). Harder searches on other potentials found a form over 0.05 eV lower, in the bulk or at the boundary, in none of 40 random cases, and on the faces in 1 of 40. This sort missed its lab check, of segregation energies in metals. Differences between guests' enthalpies in one metal were off by 0.43 eV, or 139% of their measured size. The median of three of our higher-energy boundaries stood for a polycrystal. Ours is the lowest site's energy at 0 K, while a measurement is made hot, and averages over many sites."], "members": [{"member": "Σ3 (111)[1-10] symmetric tilt boundary", "r²SCAN": -0.06, "PBEsol": -0.05, "RPBE": -0.05}, {"member": "Σ11 (113)[1-10] symmetric tilt boundary", "r²SCAN": -0.3, "PBEsol": -0.32, "RPBE": -0.28}, {"member": "Σ3 (112)[1-10] symmetric tilt boundary", "r²SCAN": -0.34, "PBEsol": -0.35, "RPBE": -0.31}, {"member": "Σ9 (221)[1-10] symmetric tilt boundary", "r²SCAN": -0.43, "PBEsol": -0.45, "RPBE": -0.4}, {"member": "Σ5 (001) twist boundary", "r²SCAN": -0.56, "PBEsol": -0.58, "RPBE": -0.52}, {"member": "Σ9 (114)[1-10] symmetric tilt boundary", "r²SCAN": -0.36, "PBEsol": -0.37, "RPBE": -0.33}, {"member": "Σ5 (210)[001] symmetric tilt boundary", "r²SCAN": -0.84, "PBEsol": -0.87, "RPBE": -0.78}, {"member": "Σ5 (310)[001] symmetric tilt boundary", "r²SCAN": -0.62, "PBEsol": -0.67, "RPBE": -0.59}], "agreement": {"margin": 0.05, "all methods": {"on_each_member's_sign": {"agree": 7, "disagree": 0, "too_close_to_tell": 1}, "on_each_pair's_order": {"agree": 25, "disagree": 0, "too_close_to_tell": 3}}, "PBEsol against r²SCAN": {"on_each_member's_sign": {"agree": 7, "disagree": 0, "too_close_to_tell": 1}, "on_each_pair's_order": {"agree": 25, "disagree": 0, "too_close_to_tell": 3}, "mean_difference": -0.0187, "mean_absolute_difference_as_percent_of_the_mean_size": 4.8, "mean_absolute_difference_in_changes_between_members_as_percent_of_their_mean_size": 7.1}, "RPBE against r²SCAN": {"on_each_member's_sign": {"agree": 7, "disagree": 0, "too_close_to_tell": 1}, "on_each_pair's_order": {"agree": 25, "disagree": 0, "too_close_to_tell": 3}, "mean_difference": 0.0312, "mean_absolute_difference_as_percent_of_the_mean_size": 7.1, "mean_absolute_difference_in_changes_between_members_as_percent_of_their_mean_size": 5.8}}}, {"quantity": "change in the ideal work of separation, in eV for each guest, when the boundary is parted into two free faces, with the guest in its lowest form on or just under either face", "methods_and_checks": ["r²SCAN relaxations, from a learned potential's search, with the other methods as single points on those structures, scaled to their own lattices. They're at 0 K, with one guest in a small periodic cell. In our tests on 14 cases in metals, twice the area moved the lowest segregation energy by 0.04 eV on average (6% of the mean size, and at most 0.20 eV), and the change in the work of separation by 0.05 eV on average (5% of the mean size, and at most 0.39 eV). Harder searches on other potentials found a form over 0.05 eV lower, in the bulk or at the boundary, in none of 40 random cases, and on the faces in 1 of 40. This sort passed its lab check, of the sign of a guest's effect on cohesion in metals. Most of those measurements are loose, and the size of the change is unchecked."], "members": [{"member": "Σ3 (111)[1-10] symmetric tilt boundary", "note": "In r²SCAN, on the faces, the cell without the guest is magnetic, which may be an artefact.", "r²SCAN": -0.86, "PBEsol": -0.9, "RPBE": -0.78}, {"member": "Σ11 (113)[1-10] symmetric tilt boundary", "r²SCAN": -1.09, "PBEsol": -1.11, "RPBE": -0.96}, {"member": "Σ3 (112)[1-10] symmetric tilt boundary", "r²SCAN": -1.01, "PBEsol": -1.04, "RPBE": -0.9}, {"member": "Σ9 (221)[1-10] symmetric tilt boundary", "note": "In r²SCAN, on the faces, the cell without the guest is magnetic, which may be an artefact.", "r²SCAN": -0.97, "PBEsol": -1.03, "RPBE": -0.86}, {"member": "Σ5 (001) twist boundary", "r²SCAN": -0.66, "PBEsol": -0.61, "RPBE": -0.56}, {"member": "Σ9 (114)[1-10] symmetric tilt boundary", "note": "In r²SCAN, on the faces, the cell without the guest is magnetic, which may be an artefact. So its faces are metastable, and the value of a guest that disturbs them is unsure by up to about 0.5 eV.", "r²SCAN": -1.09, "PBEsol": -1.1, "RPBE": -0.96}, {"member": "Σ5 (210)[001] symmetric tilt boundary", "note": "In r²SCAN, on the faces, the cell without the guest is magnetic, which may be an artefact.", "r²SCAN": -0.8, "PBEsol": -0.85, "RPBE": -0.7}, {"member": "Σ5 (310)[001] symmetric tilt boundary", "r²SCAN": -0.99, "PBEsol": -1.0, "RPBE": -0.84}], "agreement": {"margin": 0.05, "all methods": {"on_each_member's_sign": {"agree": 8, "disagree": 0}, "on_each_pair's_order": {"agree": 23, "disagree": 0, "too_close_to_tell": 5}}, "PBEsol against r²SCAN": {"on_each_member's_sign": {"agree": 8, "disagree": 0}, "on_each_pair's_order": {"agree": 23, "disagree": 0, "too_close_to_tell": 5}, "mean_difference": -0.0213, "mean_absolute_difference_as_percent_of_the_mean_size": 3.6, "mean_absolute_difference_in_changes_between_members_as_percent_of_their_mean_size": 21.7}, "RPBE against r²SCAN": {"on_each_member's_sign": {"agree": 8, "disagree": 0}, "on_each_pair's_order": {"agree": 24, "disagree": 0, "too_close_to_tell": 4}, "mean_difference": 0.114, "mean_absolute_difference_as_percent_of_the_mean_size": 12.2, "mean_absolute_difference_in_changes_between_members_as_percent_of_their_mean_size": 14.8}}}]}